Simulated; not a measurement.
{"property": "nucleation of a metal on a surface: a small cluster, flat against heaped", "metal": "Bi", "atoms": 3, "substrate": "bare TiC(100)", "series": ["Bi clusters on bare TiC(100), by the number of atoms", "Clusters of 3 atoms on bare TiC(100), by the metal", "Clusters of 3 Bi atoms, by the substrate"], "slab": "The slab was cut from the bulk crystal, with 4 atomic layers. The lowest 2 are held at the bulk's places. Its cell has 104 atoms. ", "method": "Plane-wave PAW DFT, with a dipole correction, a 3×3 k-mesh and 0.15 eV of Gaussian smearing, from which the energies are extrapolated to none. r²SCAN+rVV10 (cutoff 450 eV) chose the structures. RPBE (420 eV) and PBEsol (420 eV) relaxed those again wherever they give a value, with no wider search. All are on r²SCAN+rVV10's lattice. In the DFT code each final energy had a search for lower electronic states with collinear spins, which doesn't try every magnetic order. There is no spin–orbit, zero-point or thermal term, and no vibrations were calculated. The free atom is in each method's lowest state, which needn't be the real atom's.", "search": "The learned potentials PET-MAD-S v1.6.0 and PET-OMat-S v1.0.0 (with D3) and a third one relaxed 370 random, grown and altered starts, and any that split or came within 4.3 Å of its periodic image was dropped. r²SCAN+rVV10 at 450 eV on a 2×2 k-mesh shifted off Γ began to relax 11 of their low structures, and went on with 3, of which 2 had the full settings. A potential also chose some of the relaxations' steps, but every structure here ends on DFT's own forces (at most 0.06 eV/Å, or 0.08 in the other relaxed methods).", "definitions": "A cluster is heaped if an atom sits on top of others, or stands over 1.2 Å above one and clearly further from the slab, so an upright one counts. Any other is called flat, and can be tilted, puckered or even three-dimensional. Either may be a saddle. One under which a bond of the slab has parted counts apart, as reacted. Reactions, alloying and defects weren't searched for. But for their difference, the energies are of the lower of flat and heaped, and a positive binding is a gain.", "known_errors": "This method missed our own marks against measurements. In r²SCAN+rVV10, dimers' binding on metals had a median error of 47% (0.09 eV; always guessing the measured median gives 34%), too strong in 6 of 14, with the right sign in 10 of 11 changes over 0.1 eV. Lone atoms' binding, nearly all on metals, had a median error of 26% (0.53 eV; always guessing the measured median gives 15%), too strong in 21 of 26, with the right sign in 48 of 62 changes over 0.1 eV. Whether the flat cluster of six is the lower gave the observed wetting in 50 of 59 pairs, and wrongly said 'wets' in 9 and 'does not wet' in 0, while guessing that metals alone are wetted gets 50. No nitride, silica or passivated face was among these. A search of twice the effort from another seed, on 25 random pairs of this sort, ended over 0.1 eV lower for 8 of 129 structures and as much higher for 1 (by at most 1.2 eV, or 11% of that one's binding against free atoms). It found 6 forms that the first hadn't, and missed 3. With a denser mesh (and a metal one layer thicker) or a wider sheet, the binding per atom of 12 clusters of four against free atoms moved by at most 0.09 eV (2%). Heaped less flat moved by at most 0.11 eV (10% of its mean size), but for one case whose new search missed the lowest heap, by 2.0 eV.", "energies_eV": {"heaped less flat, for the whole cluster (positive if flat is lower)": {"r²SCAN+rVV10": 1.33, "RPBE": 0.98, "PBEsol": 1.38}, "binding per atom, against lone adatoms": {"r²SCAN+rVV10": 0.54, "RPBE": 0.51, "PBEsol": 0.52}, "binding of the last atom, against a lone adatom": {"r²SCAN+rVV10": 0.53, "RPBE": 0.49, "PBEsol": 0.52}, "binding per atom, against free atoms": {"r²SCAN+rVV10": 2.8, "RPBE": 2.17, "PBEsol": 3.17}}, "agreement_on_the_sign": {"heaped less flat, for the whole cluster (positive if flat is lower)": "all 3 methods agree", "binding per atom, against lone adatoms": "all 3 methods agree"}, "structures_in_r²SCAN+rVV10": {"surface_cell_ang": [[11.02, 0.0], [0.0, 11.02]], "flat": {"shape": "planar", "raised_atoms": 0, "distances_between_neighbours_ang": [3.13, 3.13], "each_atom's_nearest_in_the_slab_ang": ["C 2.27", "C 2.26", "C 2.26"], "heights_over_the_clean_slab's_highest_atom_but_H_ang": [2.3, 2.22, 2.22], "largest_move_of_a_slab_atom_but_H_ang": 0.08, "bader_charge_e": 0.38, "atoms'_Hirshfeld_moments_muB": [0.0, 0.0, 0.0], "moment_of_the_cell_muB": 0.0, "work_function_eV": 3.88, "binding_within_the_cluster_lifted_off_and_frozen_eV": 3.06, "binding_of_that_frozen_cluster_to_the_slab_eV": 5.35, "distance_to_its_periodic_image_ang": 6.6, "atoms_from_its_middle_ang": ["Bi 0.28 -1.41 0.05", "Bi -2.37 0.25 -0.03", "Bi 2.08 1.15 -0.03"], "nearest_slab_atoms_ang": ["C -2.26 0.23 -2.29", "C 1.99 1.09 -2.29", "C 0.29 -1.47 -2.22", "Ti 4.15 1.50 -2.36", "Ti -4.41 -0.22 -2.36", "Ti 1.55 3.24 -2.35", "Ti -2.68 2.40 -2.35", "Ti -0.14 0.71 -2.31", "Ti -1.88 -1.94 -2.34", "Ti 2.47 -1.07 -2.34", "Ti 0.72 -3.62 -2.36"]}, "heaped": {"shape": "planar", "raised_atoms": 1, "distances_between_neighbours_ang": [2.88, 2.88], "each_atom's_nearest_in_the_slab_ang": ["C 2.30", "Ti 3.69", "C 2.30"], "heights_over_the_clean_slab's_highest_atom_but_H_ang": [2.27, 3.62, 2.27], "largest_move_of_a_slab_atom_but_H_ang": 0.06, "bader_charge_e": 0.22, "atoms'_Hirshfeld_moments_muB": [0.0, 0.0, 0.0], "moment_of_the_cell_muB": 0.0, "work_function_eV": 4.16, "binding_within_the_cluster_lifted_off_and_frozen_eV": 3.35, "binding_of_that_frozen_cluster_to_the_slab_eV": 3.73, "distance_to_its_periodic_image_ang": 6.3, "atoms_from_its_middle_ang": ["Bi 0.28 -2.46 -0.45", "Bi 0.41 0.08 0.90", "Bi -0.68 2.38 -0.45"], "nearest_slab_atoms_ang": ["C -0.47 2.11 -2.72", "C 0.38 -2.12 -2.72", "Ti -0.90 4.27 -2.84", "Ti 0.83 -4.28 -2.84", "Ti -1.78 -2.56 -2.82", "Ti -2.63 1.68 -2.82", "Ti 1.69 2.54 -2.81", "Ti 2.53 -1.70 -2.81", "Ti -0.05 -0.01 -2.76"]}}, "lone_adatom": {"binding_against_the_free_atom_eV": {"r²SCAN+rVV10": 2.27, "RPBE": 1.66, "PBEsol": 2.65}, "in_r²SCAN+rVV10": {"each_atom's_nearest_in_the_slab_ang": ["C 2.45, C 2.45, Ti 2.74, Ti 2.74"], "heights_over_the_clean_slab's_highest_atom_but_H_ang": [2.07], "largest_move_of_a_slab_atom_but_H_ang": 0.14, "bader_charge_e": 0.27, "atoms'_Hirshfeld_moments_muB": [0.0], "moment_of_the_cell_muB": 0.0, "work_function_eV": 4.18}}, "free_atom's_unpaired_electrons": {"r²SCAN+rVV10": 3.0, "RPBE": 3.0, "PBEsol": 3.0}, "clean_slab_in_r²SCAN+rVV10": {"work_function_eV": 4.5}, "other_runs": "Those of the lone adatom, the clean slab and the other references are in this pair's record of two atoms, and each smaller cluster's in its own.", "run_times": ["relaxations with a learned potential, and not DFT, 4 runs (107 atoms): 1 to 10 s each on one shared H100.", "search for a cluster's structures on the learned potential PET-MAD-S v1.6.0 (107 atoms): 539 s on 8 vCPUs (AMD EPYC).", "search for a cluster's structures on the learned potential PET-OMat-S v1.0.0 (107 atoms): 603 s on 8 vCPUs (AMD EPYC).", "r²SCAN+rVV10 points of a first look at a cluster, in the DFT code, 8 runs (107 atoms): 10 to 16 s each on one H100.", "r²SCAN+rVV10 points of a first look at a cluster (first steps chosen on PET-MAD-S v1.6.0, corrected to them), in the DFT code (107 atoms): 18 s on one H100.", "r²SCAN+rVV10 points of a first look at a cluster (first steps chosen on PET-OMat-S v1.0.0, corrected to them), in the DFT code, 2 runs (107 atoms): 16 to 23 s each on one H100.", "r²SCAN+rVV10 points that relax a cluster, with the search for lower states (first steps chosen on PET-OMat-S v1.0.0, corrected to them), in the DFT code (107 atoms): 36 s on one H100.", "r²SCAN+rVV10 points that relax a cluster, with the search for lower states, in the DFT code (107 atoms): 33 s on one H100.", "RPBE points that relax a cluster, with the search for lower states (first steps chosen on PET-OMat-S v1.0.0, corrected to them), in the DFT code (107 atoms): 27 s on one H100.", "PBEsol points that relax a cluster, with the search for lower states (first steps chosen on PET-OMat-S v1.0.0, corrected to them), in the DFT code (107 atoms): 29 s on one H100.", "r²SCAN+rVV10 single points of a cluster lifted off its slab, with the search for lower states, in the DFT code, 2 runs (3 atoms): 10 to 13 s each on one H100.", "RPBE points that relax a cluster, with the search for lower states, in the DFT code (107 atoms): 23 s on one H100.", "PBEsol points that relax a cluster, with the search for lower states, in the DFT code (107 atoms): 23 s on one H100."]}